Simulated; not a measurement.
{"film": "amorphous In–Ga–Zn oxide (In:Ga:Zn = 2:1:3)", "defect": "one added O", "series": "Added O atoms in amorphous In–Ga–Zn oxide (In:Ga:Zn = 2:1:3), from site to site", "method": "Plane-wave PAW DFT in our DFT code, at the one k-point (¼, ¼, ¼) and at the film's own fixed lattice. r²SCAN found the structures, with the middle of a smooth cutoff at 330 eV in the searches and then at 540 eV. HSE06, DD-PBE0 and HISS are single points at those structures, at 510 eV. DD-PBE0 has 1/ε∞ = 0.26 of exact exchange, by the film's calculated ε∞, and HISS is a double range-separated hybrid. An even number of electrons was relaxed without spin, and then tested for a lower magnetic state in r²SCAN, but in the hybrids only at a peroxide's saddles with a narrow gap. \"HSE06, relaxed\" is no single point, but has each structure converged again in HSE06. At each charge DFT relaxed starting structures about the site. Where a first round of those gave a form of the wanted sort, with an even number of electrons, a learned potential proposed more. The lowest form of that sort was taken, which needn't be the lowest in the cell. Where hops were searched, it then settled, step by step, into any lower minimum that it reaches with its charge kept, either over less than 0.2 eV or, if that minimum is no hop away, by a way no higher than its lowest hop. The film wasn't annealed about it. At −2 the added O is an oxide ion like the rest, and is taken to be the one that is left over when all O are matched to the perfect film's sites by the least movement. At 0 two O are bonded, as a peroxide. The first starts lay within about 3.5 Å of the chosen O, and were followed wherever they relaxed to. The charge −1, which has one hole within 4.2 Å of the added O, was searched from their forms. A single hole counts as trapped if two atoms have at least 0.45 of its spin in r²SCAN, by Hirshfeld's moments. r²SCAN tends to spread a hole, and to distort the film too little about it. It may find none where a hybrid would, and the hybrids' single points may bind one too weakly. That, or a missed form, would make the correlation energy U too low. So a hole was also relaxed in HSE06 directly, with the metals pushed back from one O near the defect, and the spin set there. It began from r²SCAN's lowest minimum, or from the form with no hole, and r²SCAN's starts may include its result. In \"HSE06, relaxed\", levels and comparisons between sites take the lower of the two forms, unless that hole went over 4.2 Å away. Where it's over 0.1 eV the lower, those comparisons leave out the other methods' values that involve this charge, as a film's means always do. They leave out those values in every method where HSE06's hole didn't stay at the defect, and r²SCAN's lies over 0.2 eV above one that spread or went elsewhere. A hop moves the defect by over 1.5 Å, or changes which anions are bonded to each other. It keeps its charge all the way, and in r²SCAN has a barrier back of at least 0.15 eV. Ways on which the charge leaves for a band weren't aimed at, and don't count. An oxide ion often moves by pushing on the next, so any O within 3 Å of it may make that move. But where the spare's own place moves no more than 1.5 Å, it's called a rearrangement, and isn't ranked among the ion's hops. A peroxide's paths were searched without spin, so a lower one on which its two holes part would be missed. A hop's barrier is r²SCAN's highest saddle over the start, with no zero-point energy or correction for images. Where it has several, those within 0.1 eV of that one were tested too, and some lower ones, as where its prefactor is large. So was every saddle at which a peroxide's bond is over 1.6 Å long, or shared with a third O, as the hybrids raise those. Its rate adds the waiting time over any of them that lengthens the wait by a quarter or more in some method. An untested one may still be the slowest. A rate is along that one way, and counts no time in any minimum but the start. A hop's end may fall further. A single hop may be undone, so these aren't the activation energies of diffusion. Climbing-image nudged elastic bands (NEBs) ran towards the likeliest neighbouring minima. A saddle was sought at each hump, and any that converged was relaxed down both sides, until saddles, or NEBs with no hump, joined the two ends, or a few rounds had run. The lowest hops found are given, with each sort of end in turn. Rates are from harmonic transition-state theory with quantum modes and no thermal expansion, times Skodje and Truhlar's tunnelling factor for a parabolic barrier. A prefactor is one saddle's rate divided by exp(−barrier/kT), so it includes the zero-point energy, which the barrier leaves out. Every method's rate has r²SCAN's prefactor, in which any other mode within 15 cm⁻¹ of zero counts as 15. The modes are the whole cell's, at the lower cutoff. Structures and charges are r²SCAN's. A way that was still unjoined after a few rounds of NEBs was dropped, unless those put it under every joined hop, in which case more were run. In, Ga and Zn count as bonded to O, F or N within 2.65, 2.35 and 2.5 Å, and to Cl within 0.35 more. Two anions are bonded within 2.1 Å, or 2.3 with Cl. A metal's count of O leaves out an added O₂. Its bond to O is broken or made if it passes that length by 0.15 Å on both sides.", "film's_making": "The film is modelled by 7 cubic, periodic and stoichiometric cells of 162 atoms, with no surface and no hydrogen of their own. A learned potential cooled each from a melt, at 10 K/ps from 1,900 to 700 K, at no pressure. 3 more of this film's cells were dropped for beginning to crystallise. r²SCAN relaxed the cells to zero pressure, though a cube keeps a shear stress of about 1 GPa, and aged them: it put a vacancy (neutral, and +2) or a proton at each O, or a hydride beside each metal atom, relaxed, undid that and relaxed again, and kept any form that was over 0.04 eV lower with no O–O or metal–metal bond. A wider search can still find lower ones. A sputtered or ALD film isn't made so, and its structure may differ.", "known_errors": "At 14 sites of seven such defects in two compositions, r²SCAN's search was repeated with about twice the starts and paths. Two, of F and Cl in an O's place, found lower starts and hadn't ended. Of the others' 14 lowest barriers, eight stayed within 0.05 eV, and six fell, by 3 to 23%, so a lower hop is often missed. Converged again in cells four times as large, in r²SCAN at the lower cutoff, 13 barriers moved by 0.06 eV (root mean square; 4% of their mean), and one of them by about 20%. Another, which moves 26 atoms, didn't converge there. At the same structures, 94 r²SCAN barriers, none of them O₂'s, differed in VASP by 0.05 eV (root mean square; 4% of their mean), and the oxide ion's by 9%. Against the RPA at the same structures, 131 barriers of F, Cl, N₂ and the oxide ion differed by 8% in r²SCAN, 4% in HSE06, 5% in DD-PBE0 and 14% in HISS (root mean squares, over their mean of 1.3 eV). But 31 of a peroxide were on average 5% under the RPA's in r²SCAN, and 28% over it in HSE06, 33% in DD-PBE0 and 55% in HISS. These defects' prefactors weren't tested, and nor was the harmonic approximation.", "lab_check": "We know of no measured barrier or rate that is surely this defect's, so these values are unchecked.", "cell": {"atoms": "In24 Ga12 Zn36 O90", "side_Å": 12.56, "film's_density_g/cm³": 6.06}, "site": "cell 1, site 117, an O that was chosen at random, apart from its cell's others, though its defect then led to a lower form of the cell", "charges": [{"charge": "−2", "start": {"it_is": "an oxide ion", "its_anions": [{"atom": "O", "its_metals_(and_how_many_O_each_has)": "Zn at 1.90 Å (4 O), Zn at 2.01 Å (4 O), Zn at 2.01 Å (4 O), Zn at 2.05 Å (4 O)", "Bader_charge_e": -1.29}]}, "other_charges'_lowest_forms,_with_electrons_at_the_conduction_edge": {"0": {"away_Å": 7.4}, "−1": {"away_Å": 2.8}}, "search": "64 relaxations at neighbouring places, 46 NEBs and 55 saddles, some of which may be the same", "hops": [{"hop": "the spare oxide ion moves on", "the_spare's_place_moves,_whichever_O_takes_it,_by_Å": 3.17, "saddles_on_the_way": 8, "film's_change": {"furthest_move": "O by 1.91 Å", "move_over_0.5_Å": "7 O and 6 Zn", "bonds_broken": "3 In–O, 2 Ga–O and 6 Zn–O", "bonds_made": "4 In–O and 6 Zn–O"}, "saddle": {"its_unstable_mode_moves_most": "O", "moving_O's_metals": "Ga at 1.80 Å (5 O), Zn at 1.82 Å (4 O), Zn at 2.04 Å (5 O)", "imaginary_wavenumber_cm⁻¹": 157}, "end": {"it_is": "an oxide ion", "its_anions": [{"atom": "O", "its_metals_(and_how_many_O_each_has)": "Ga at 1.89 Å (5 O), Zn at 1.91 Å (5 O), In at 2.10 Å (6 O), Zn at 2.28 Å (5 O)", "Bader_charge_e": -1.3}]}, "end_over_the_start_eV": {"r²SCAN": 0.07, "HSE06": -0.02, "DD-PBE0": -0.03, "HISS": -0.16, "HSE06, relaxed": -0.04}, "barrier_eV": {"r²SCAN": 0.86, "HSE06": 0.8, "DD-PBE0": 0.8, "HISS": 0.72, "HSE06, relaxed": 0.79}, "barrier's_range_across_methods": {"eV": 0.14, "percent_of_their_mean": 17}, "zero-point_change_eV": 0.03, "rates": {"100 °C": {"prefactor_THz": 2.4, "log10_of_the_rate_per_second": {"HSE06": 1.6, "DD-PBE0": 1.6, "HISS": 2.7, "HSE06, relaxed": 1.7}, "range_in_decades": 1.1}, "250 °C": {"prefactor_THz": 3.0, "log10_of_the_rate_per_second": {"HSE06": 4.8, "DD-PBE0": 4.8, "HISS": 5.6, "HSE06, relaxed": 4.9}, "range_in_decades": 0.8}, "400 °C": {"prefactor_THz": 3.3, "log10_of_the_rate_per_second": {"HSE06": 6.5, "DD-PBE0": 6.6, "HISS": 7.2, "HSE06, relaxed": 6.6}, "range_in_decades": 0.6}}, "notes": ["At the saddle, in r²SCAN, the highest filled level lies over the conduction edge or within 0.3 eV of it, so in a larger cell the band may take its electrons.", "Much of the cell rearranges on the way, so its barrier and prefactor may depend strongly on the cell's size."]}, {"hop": "the spare oxide ion moves on", "the_spare's_place_moves,_whichever_O_takes_it,_by_Å": 6.71, "saddles_on_the_way": 3, "film's_change": {"furthest_move": "O by 2.01 Å", "move_over_0.5_Å": "8 O, 5 Zn and 1 In", "bonds_broken": "4 In–O, 1 Ga–O and 9 Zn–O", "bonds_made": "5 In–O and 6 Zn–O"}, "saddle": {"its_unstable_mode_moves_most": "O", "imaginary_wavenumber_cm⁻¹": 95}, "end": {"it_is": "an oxide ion", "its_anions": [{"atom": "O", "its_metals_(and_how_many_O_each_has)": "Zn at 1.90 Å (4 O), Zn at 1.95 Å (5 O), Zn at 2.03 Å (5 O), In at 2.12 Å (6 O)", "Bader_charge_e": -1.25}]}, "end_over_the_start_eV": {"r²SCAN": 0.64, "HSE06": 0.73, "DD-PBE0": 0.73, "HISS": 0.75, "HSE06, relaxed": 0.71}, "barrier_eV": {"r²SCAN": 0.92, "HSE06": 1.02, "DD-PBE0": 1.02, "HISS": 1.07}, "barrier's_range_across_methods": {"eV": 0.15, "percent_of_their_mean": 15}, "zero-point_change_eV": -0.02, "rates": {"100 °C": {"prefactor_THz": 180.0, "log10_of_the_rate_per_second": {"r²SCAN": 1.8, "HSE06": 0.5, "DD-PBE0": 0.5, "HISS": -0.2, "HSE06, relaxed": 1.0}, "range_in_decades": 2.1}, "250 °C": {"prefactor_THz": 190.0, "log10_of_the_rate_per_second": {"r²SCAN": 5.4, "HSE06": 4.5, "DD-PBE0": 4.5, "HISS": 3.9, "HSE06, relaxed": 4.8}, "range_in_decades": 1.5}, "400 °C": {"prefactor_THz": 200.0, "log10_of_the_rate_per_second": {"r²SCAN": 7.4, "HSE06": 6.7, "DD-PBE0": 6.7, "HISS": 6.3, "HSE06, relaxed": 6.9}, "range_in_decades": 1.1}}, "notes": ["Much of the cell rearranges on the way, so its barrier and prefactor may depend strongly on the cell's size."]}], "barriers_of_the_other_hops_that_were_found,_in_r²SCAN_at_the_lower_cutoff_eV": [1.07, 1.24, 1.39, 1.97], "notes": ["While its hops were searched, it settled 0.19 eV under the first search's lowest form, in r²SCAN, and they start from there.", "r²SCAN's search also met a minimum 0.18 eV under the start, with the defect 3.2 Å away and 11 of the atoms moved by over 0.5 Å.", "In r²SCAN, another charge's lowest form lies under the top of every hop that was found, so it may sooner change its charge. Doing so in place may take more."]}, {"charge": "0", "start": {"it_is": "a peroxide ion", "bonds": ["O–O at 1.505 Å"], "its_anions": [{"atom": "O", "its_metals_(and_how_many_O_each_has)": "Zn at 2.00 Å (4 O), Zn at 2.08 Å (5 O), In at 2.49 Å (7 O)", "Bader_charge_e": -0.73}, {"atom": "O", "its_metals_(and_how_many_O_each_has)": "Zn at 2.07 Å (4 O), In at 2.24 Å (6 O), In at 2.25 Å (7 O)", "Bader_charge_e": -0.72}]}, "other_charges'_lowest_forms,_with_electrons_at_the_conduction_edge": {"−1": {"away_Å": 6.1, "over_this_start,_with_that_move_but_no_barrier_eV": {"r²SCAN": -0.34, "HSE06": -0.09, "DD-PBE0": -0.41, "HISS": -0.31, "HSE06, relaxed": -0.21}}, "−2": {"away_Å": 7.4}}, "search": "36 relaxations at neighbouring places, 18 NEBs and 21 saddles, some of which may be the same", "hops": [{"hop": "the O–O bond passes to another pair of O", "saddles_on_the_way": 1, "film's_change": {"furthest_move": "O by 1.68 Å", "move_over_0.5_Å": "2 O", "bonds_broken": "1 In–O", "bonds_made": "1 Zn–O"}, "saddle": {"its_unstable_mode_moves_most": "O", "bonds": ["O–O at 1.890 Å"], "its_anions": [{"atom": "O", "its_metals_(and_how_many_O_each_has)": "Zn at 2.04 Å (4 O), In at 2.13 Å (6 O), In at 2.33 Å (6 O)", "Bader_charge_e": -0.97}, {"atom": "O", "its_metals_(and_how_many_O_each_has)": "Zn at 2.04 Å (5 O), In at 2.07 Å (6 O), In at 2.47 Å (7 O)", "Bader_charge_e": -0.69}], "moving_O's_metals": "Zn at 2.04 Å (5 O), In at 2.07 Å (6 O), In at 2.47 Å (7 O)", "imaginary_wavenumber_cm⁻¹": 297}, "end": {"it_is": "a peroxide ion", "bonds": ["O–O at 1.494 Å"], "its_anions": [{"atom": "O", "its_metals_(and_how_many_O_each_has)": "Zn at 2.01 Å (4 O), In at 2.08 Å (6 O)", "Bader_charge_e": -0.76}, {"atom": "O", "its_metals_(and_how_many_O_each_has)": "In at 2.05 Å (5 O), Zn at 2.25 Å (5 O)", "Bader_charge_e": -0.66}]}, "end_over_the_start_eV": {"r²SCAN": 0.97, "DD-PBE0": 0.97, "HISS": 1.04}, "barrier_eV": {"r²SCAN": 1.41, "HSE06": 1.86, "DD-PBE0": 1.9, "HISS": 2.27, "HSE06, relaxed": 1.87}, "barrier's_range_across_methods": {"eV": 0.86, "percent_of_their_mean": 46}, "zero-point_change_eV": -0.06, "rates": {"100 °C": {"prefactor_THz": 36.0, "log10_of_the_rate_per_second": {"r²SCAN": -5.5, "HSE06": -11.5, "DD-PBE0": -12.1, "HISS": -17.1, "HSE06, relaxed": -11.7}, "range_in_decades": 11.6}, "250 °C": {"prefactor_THz": 28.0, "log10_of_the_rate_per_second": {"r²SCAN": -0.1, "HSE06": -4.4, "DD-PBE0": -4.9, "HISS": -8.4, "HSE06, relaxed": -4.5}, "range_in_decades": 8.3}, "400 °C": {"prefactor_THz": 26.0, "log10_of_the_rate_per_second": {"r²SCAN": 2.9, "HSE06": -0.5, "DD-PBE0": -0.8, "HISS": -3.6, "HSE06, relaxed": -0.6}, "range_in_decades": 6.5}}, "notes": ["At the end, relaxing in HSE06 led to another structure, with a move of 1.3 Å, so that has no value."]}], "barriers_of_the_other_hops_that_were_found,_in_r²SCAN_at_the_lower_cutoff_eV": [1.41, 1.44, 1.72, 1.79, 1.9, 2.05], "notes": ["In r²SCAN, HSE06, DD-PBE0, HISS and relaxed HSE06, another charge's lowest form lies under the top of every hop that was found, so it may sooner change its charge in a film that has free electrons. Doing so in place may take more."]}], "note_on_the_runs": "A run of rough relaxations has up to four, with the time of all and the steps of the longest.", "run_times": ["rough r²SCAN relaxations of a search, in our DFT code, 65 runs (163 atoms): 187 to 2,080 s each on 4 vCPUs (AMD EPYC, AMD EPYC 9755, Intel Xeon).", "rough r²SCAN bands, with their saddles and descents, in our DFT code, 177 runs (163 atoms): 133 to 5,968 s each on 4 vCPUs (AMD EPYC, AMD EPYC 9755, Intel Xeon).", "r²SCAN saddle search and single point, in our DFT code, 3 runs (163 atoms): 258 to 575 s each on 8 vCPUs (AMD EPYC, AMD EPYC 9755, Intel Xeon).", "single points in HSE06, DD-PBE0, HISS, with the search for lower states, in our DFT code, 6 runs (163 atoms): 36 to 57 s each on one H100.", "HSE06 saddle search and single point, in our DFT code, 3 runs (163 atoms): 26 to 46 s each on one H100.", "r²SCAN relaxation and single point, in our DFT code, 3 runs (163 atoms): 278 to 311 s each on 8 vCPUs (AMD EPYC, AMD EPYC 9755, Intel Xeon).", "HSE06 relaxation and single point, in our DFT code, 3 runs (163 atoms): 21 to 24 s each on one H100.", "the whole cell's rough r²SCAN force constants, by finite differences, in our DFT code, 5 runs (163 atoms): 159 to 188 s each on one H100."]}